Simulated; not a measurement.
{"formula": "Zr2GaGe3", "space_group": "Amm2", "property": "Bader charges", "method": {"name": "r²SCAN, with Bader's analysis of the density", "program": "our DFT code", "known_error": "In our tests on over 100 crystals, our DFT code's and VASP's mean charges of an element differed by 0.01 e in the median, and by about 0.3 e at most, in perchlorates, where our DFT code's match a calculation with all the electrons."}, "notes": ["Sites are numbered by element in the order of the structure's list, and are given only where an element's atoms differ by 0.05 e or more.", "A Bader charge is not an oxidation state: in a salt it's usually smaller, and in an alloy it also counts how the atoms share the space.", "Our own script averages the atoms' charges, and gives any maximum of the density on a bond between two like atoms of a non-metal or metalloid to those atoms.", "Electrons between the atoms, as in an electride, count as an atom's unless the density has a maximum there."], "structure": {"cell": {"a": 3.78, "b": 3.82, "c": 15.059}, "sites": [["Zr", "2a", 0, 0, 0], ["Zr", "2b", 0.5, 0, 0.2042], ["Ga", "2a", 0, 0, 0.3519], ["Ge", "2a", 0, 0, 0.6625], ["Ge", "2b", 0.5, 0, 0.5407], ["Ge", "2b", 0.5, 0, 0.8523]], "relaxed_in": "r²SCAN", "starting_structure": "a guess, made by putting other elements into another crystal's structure, and relaxing or resizing it with learned potentials"}, "values": {"mean_charges_e": {"Zr": 1.43, "Ga": -0.25, "Ge": -0.87}, "charges_of_unlike_sites_e": {"Ge1": -0.94, "Ge2": -0.92, "Ge3": -0.74}, "mean_basin_volumes_Å3": {"Zr": 14.6, "Ga": 17.6, "Ge": 20.6}}, "ground_state": {"method": "r²SCAN", "program": "our DFT code", "energy_above_hull_meV_per_atom": 0, "magnetic_order": "none"}, "run_times": {"this_property": ["Our DFT code, r²SCAN single point with Bader charges (6 atoms, 800 k-points): 35 s on 4 vCPUs (AMD EPYC)."]}}